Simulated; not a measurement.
{"material": "Pbam PbZrO₃(001) on Pca2₁ PtGeSe(010)", "family": "junctions of semiconductors and insulators", "design": {"substrate": "PtGeSe", "film": "PbZrO3", "fit": 1}, "method": "One abrupt interface between two stoichiometric slabs in vacuum, at 0 K, with the film strained to the substrate. Indices are on the axes of each space group's standard setting. Each crystal was relaxed beforehand in r²SCAN+rVV10 in VASP. The learned potential PET-MAD ranked its faces and endings, and with D3 chose the arrangement, and but for magnetic metals and some other magnets set the film's thinning and inner displacements and each slab's far face, which DFT holds as they are. r²SCAN+rVV10 in our DFT code (PAW, 480 eV, dipole correction) relaxed up to 6 Å on each side of the interface, and the same atoms of each slab alone, for up to three pairs of endings. The values are those of the pair with the highest work of separation less the cost of its two cuts, which is the potential's less what the bare slabs gain in DFT. Band edges are those of the unstrained bulk crystals in HSE06, plus any spin–orbit shift from r²SCAN in VASP, lined up by the atoms' potentials in each slab's middle, and followed to the interface along any field there.", "check_against_measurements": {"summary": "The valence offsets were compared with published measurements on 103 pairs, whatever face was measured, and the conduction offsets on 40, many of them derived from measured gaps. They were 0.91 and 0.93 eV off (root mean square). Half of the valence offsets were within 0.38 eV, but 19 missed by over 1 eV, and the worst by 3.9 eV. Sorted afterwards, those with a face that is said to be made neutral by a partly filled plane, or with a warning of a field, did no better than predicting no change, and those with a gap of over 6 eV were about 1.2 eV off. The work and the dipole are unchecked. About a fifth of the library was added after this comparison: most of its magnets, ordered alloys and semimetals, every crystal of over 24 atoms, and those with Pr, Nd or a noble gas.", "properties": {"valence offset": {"bar": "missed, with a mean error in a change of 0.92 eV, against a bar of 0.35 and 1.76 for predicting no change", "least_change_taken_as_resolved": "0.95 eV"}, "conduction offset": {"bar": "missed, with a mean error in a change of 0.70 eV, against a bar of 0.35 and 1.42 for predicting no change", "least_change_taken_as_resolved": "0.95 eV"}}}, "warnings": ["Only those faces of PbZrO₃ that have small cells were tried, so it may have one of lower energy.", "Nothing tests how far the two crystals would react in time, or whether this interface could be grown. Other faces, endings or oxygen contents can give very different values."], "substrate": {"formula": "PtGeSe", "space_group": "Pca2_1", "lattice_lengths_A": [6.037, 6.093, 6.01], "face": "(010)", "cells_in_the_ending": 1, "outer_planes_before_relaxing": "Se₂, Pt₂ at 0.8 Å, Ge₂ at 1.5 Å, Ge₂ at 3.0 Å", "on_the_relaxed_bare_face": "each element's outermost atom lies at a depth of 0.0 Å for Se, 0.9 Å for Pt and 1.4 Å for Ge", "hse06_gap_eV": 0.9, "r2scan_rvv10_gap_without_spin_orbit_coupling_eV": 0.67, "spin_orbit_coupling_included": true, "bare_ionisation_energy_eV": 5.89, "bare_electron_affinity_eV": 4.99}, "film": {"formula": "PbZrO3", "space_group": "Pbam", "lattice_lengths_A": [5.88, 11.804, 8.193], "face": "(001)", "cells_in_the_ending": 1, "outer_planes_before_relaxing": "O₄, Zr₄O₄ at 0.5 Å, Pb₄O₄ at 2.4 Å", "on_the_relaxed_bare_face": "each element's outermost atom lies at a depth of 0.0 Å for O, 0.4 Å for Zr and 2.1 Å for Pb", "note": "The lattice lengths are the unstrained crystal's, and the bare levels the strained film's.", "hse06_gap_eV": 3.53, "r2scan_rvv10_gap_without_spin_orbit_coupling_eV": 3.12, "spin_orbit_coupling_included": true, "bare_ionisation_energy_eV": 5.71, "bare_electron_affinity_eV": 2.18}, "fit": "1 cell of PbZrO₃(001) on 2 of PtGeSe(010), with [100] along [001], in 72.6 Å² and 216 atoms; the film is strained by +2.3% and +2.2% in the plane and −1.4% along its normal", "values": {"valence_offset_eV": 0.17, "conduction_offset_eV": 2.81, "work_of_separation_J_per_m2": 0.69, "shortest_distance_across_A": 2.93, "interface_dipole_eV": -0.01, "alignment": "staggered (type II), with the lower conduction edge in PtGeSe and the higher valence edge in PbZrO₃"}, "standard_errors": {}, "definitions": {"valence_offset_eV": "The film's valence edge less the substrate's.", "conduction_offset_eV": "The film's conduction edge less the substrate's.", "work_of_separation_J_per_m2": "The energy to part the interface into two relaxed slabs, with the film still strained.", "shortest_distance_across_A": "The shortest distance between an atom of the substrate and one of the film.", "interface_dipole_eV": "How far joining raises the film's levels against the substrate's, from where a common vacuum level puts them."}, "search": ["the learned potential PET-MAD, with D3's dispersion, relaxed 30 placings of 3 pairs of endings, and has a work of separation of 0.94 J/m² for this one", "PtGeSe ends, before relaxing and in one cell of its face, in Se₂, Pt₂ at 0.8 Å, Ge₂ at 1.5 Å, Ge₂ at 3.0 Å", "PbZrO₃ ends, before relaxing and in one cell of its face, in O₄, Zr₄O₄ at 0.5 Å, Pb₄O₄ at 2.4 Å"], "other_endings": ["in the same DFT with PbZrO₃ ending in Zr₄O₄, O₄ at 0.5 Å, Pb₄O₄ at 2.3 Å, which ranks 0.02 J/m² behind: valence offset +0.18 eV, conduction offset +2.81 eV, dipole +0.07 eV and work of separation 0.68 J/m², with a bare ionisation energy of 5.78 eV for PbZrO₃ and Zr–Se nearest across (its joined cell's furthest atom, of Pb, moved 0.32 Å)", "in the same DFT with PbZrO₃ ending in Pb₄O₄, Zr₄O₄ at 1.9 Å, O₄ at 2.3 Å, which ranks 0.34 J/m² behind: valence offset −0.02 eV, conduction offset +2.61 eV, dipole −0.38 eV and work of separation 0.36 J/m², with a bare ionisation energy of 5.53 eV for PbZrO₃ and O–Se nearest across (its joined cell's furthest atom, of Pb, moved 0.33 Å)"], "bonding": "shortest distance across 2.93 Å (Zr–Se, the film's atom first); contacts within 1.17 times their covalent radii and 0.7 Å of both atoms' shortest: Zr–Se 5.5 per nm² at 2.93 Å", "structure": {"cell_A": [[6.01, 0.0, 0.0], [0.0, 12.075, 0.0], [0.0, 0.0, 61.44]], "symbols": "Se Se Pt Pt Ge Ge Ge Ge Pt Pt Se Se Se Se Pt Pt Ge Ge Ge Ge Pt Pt Se Se Se Se Pt Pt Ge Ge Ge Ge Pt Pt Se Se Se Se Pt Pt Ge Ge Ge Ge Pt Pt Se Se Se Se Pt Pt Ge Ge Ge Ge Pt Pt Se Se Se Se Pt Pt Ge Ge Ge Ge Pt Pt Se Se Se Se Pt Pt Ge Ge Ge Ge Pt Pt Se Se Se Se Pt Pt Ge Ge Ge Ge Pt Pt Se Se Pb Pb Pb Pb O O O O O O O O Zr Zr Zr Zr O O O O Pb Pb Pb Pb O O O O O O O O Zr Zr Zr Zr O O O O Pb Pb Pb Pb O O O O O O O O Zr Zr Zr Zr O O O O Pb Pb Pb Pb O O O O O O O O Zr Zr Zr Zr O O O O Pb Pb Pb Pb O O O O O O O O Zr Zr Zr Zr O O O O Pb Pb Pb Pb O O O O O O O O Zr Zr Zr Zr O O O O", "substrate_atoms": 96, "positions_from_the_learned_potential_A": [[3.71, 5.34, 6.88], [0.71, 3.72, 6.88], [5.99, 12.07, 7.76], [2.98, 3.03, 7.76], [2.28, 0.7, 8.3], [5.29, 2.32, 8.3], [5.25, 5.31, 9.94], [2.25, 3.74, 9.94], [3.0, 6.0, 10.59], [6.0, 3.06, 10.59], [0.68, 0.71, 11.34], [3.69, 2.31, 11.34], [3.7, 5.33, 13.02], [0.69, 3.72, 13.02], [0.02, 0.05, 13.77], [3.03, 2.97, 13.77], [2.3, 0.72, 14.47], [5.3, 2.3, 14.47], [5.3, 5.32, 15.99], [2.3, 3.73, 15.99], [3.03, 5.98, 16.69], [0.02, 3.07, 16.69], [0.69, 0.7, 17.45], [3.7, 2.32, 17.45], [3.7, 5.33, 19.11], [0.69, 3.72, 19.11], [0.02, 0.05, 19.86], [3.03, 2.97, 19.86], [2.3, 0.72, 20.56], [5.3, 2.3, 20.56], [5.3, 5.32, 22.09], [2.3, 3.73, 22.09], [3.03, 5.98, 22.79], [0.02, 3.07, 22.79], [0.69, 0.7, 23.54], [3.7, 2.32, 23.54], [3.7, 5.32, 25.21], [0.69, 3.73, 25.21], [0.01, 0.04, 25.96], [3.01, 2.98, 25.96], [2.27, 0.72, 26.6], [5.28, 2.29, 26.6], [5.28, 5.32, 28.24], [2.27, 3.74, 28.24], [3.0, 6.02, 28.79], [6.0, 3.03, 28.79], [0.71, 0.7, 29.62], [3.72, 2.32, 29.62], [3.71, 11.38, 6.88], [0.71, 9.75, 6.88], [5.99, 6.03, 7.76], [2.98, 9.07, 7.76], [2.28, 6.74, 8.3], [5.29, 8.35, 8.3], [5.25, 11.35, 9.94], [2.25, 9.78, 9.94], [3.0, 12.04, 10.59], [6.0, 9.1, 10.59], [0.68, 6.75, 11.34], [3.69, 8.34, 11.34], [3.7, 11.37, 13.02], [0.69, 9.76, 13.02], [0.02, 6.09, 13.77], [3.03, 9.0, 13.77], [2.3, 6.75, 14.47], [5.3, 8.34, 14.47], [5.3, 11.36, 15.99], [2.3, 9.77, 15.99], [3.03, 12.02, 16.69], [0.02, 9.11, 16.69], [0.69, 6.74, 17.45], [3.7, 8.35, 17.45], [3.7, 11.37, 19.11], [0.69, 9.76, 19.11], [0.02, 6.09, 19.86], [3.03, 9.0, 19.86], [2.3, 6.75, 20.56], [5.3, 8.34, 20.56], [5.3, 11.36, 22.09], [2.3, 9.77, 22.09], [3.03, 12.02, 22.79], [0.02, 9.11, 22.79], [0.69, 6.74, 23.54], [3.7, 8.35, 23.54], [3.7, 11.36, 25.21], [0.69, 9.77, 25.21], [0.01, 6.07, 25.96], [3.01, 9.02, 25.96], [2.27, 6.76, 26.6], [5.28, 8.33, 26.6], [5.28, 11.35, 28.24], [2.28, 9.78, 28.24], [2.99, 12.06, 28.79], [6.0, 9.07, 28.8], [0.72, 6.74, 29.62], [3.72, 8.35, 29.62], [0.16, 8.76, 54.52], [4.1, 0.3, 54.52], [3.17, 6.34, 54.52], [1.1, 2.72, 54.52], [0.36, 0.51, 54.56], [3.9, 8.55, 54.56], [3.37, 2.52, 54.56], [0.9, 6.54, 54.56], [5.13, 10.57, 52.87], [2.13, 4.53, 52.87], [5.13, 4.53, 52.76], [2.13, 10.56, 52.76], [3.68, 3.12, 52.62], [0.58, 5.94, 52.62], [3.58, 9.16, 52.62], [0.68, 11.98, 52.62], [4.77, 1.31, 52.42], [5.51, 7.75, 52.42], [2.5, 7.34, 52.42], [1.76, 1.71, 52.42], [0.29, 8.93, 50.53], [3.97, 0.14, 50.54], [3.3, 6.17, 50.53], [0.96, 2.89, 50.54], [0.31, 11.85, 50.56], [3.95, 9.28, 50.56], [3.32, 3.25, 50.56], [0.95, 5.81, 50.56], [5.3, 7.65, 48.77], [4.97, 1.41, 48.77], [1.97, 1.62, 48.77], [2.3, 7.44, 48.77], [0.54, 6.02, 48.52], [3.73, 3.04, 48.52], [0.72, 12.06, 48.52], [3.54, 9.08, 48.52], [5.14, 4.53, 48.35], [2.13, 10.56, 48.35], [5.13, 10.57, 48.16], [2.13, 4.53, 48.16], [0.27, 9.1, 46.51], [4.0, 12.04, 46.5], [3.27, 6.0, 46.5], [0.99, 3.05, 46.5], [0.45, 0.36, 46.5], [3.82, 8.7, 46.5], [3.45, 2.66, 46.5], [0.81, 6.4, 46.5], [5.13, 10.57, 44.85], [2.13, 4.53, 44.85], [5.14, 4.53, 44.66], [2.13, 10.56, 44.65], [3.73, 3.04, 44.49], [0.54, 6.02, 44.49], [3.54, 9.08, 44.49], [0.72, 12.06, 44.49], [4.97, 1.4, 44.24], [5.3, 7.65, 44.23], [2.3, 7.44, 44.23], [1.96, 1.62, 44.24], [0.31, 8.96, 42.46], [3.95, 0.1, 42.46], [3.32, 6.14, 42.46], [0.95, 2.92, 42.46], [0.32, 11.76, 42.46], [3.94, 9.38, 42.46], [3.33, 3.34, 42.46], [0.94, 5.72, 42.46], [5.3, 7.65, 40.69], [4.97, 1.41, 40.69], [1.97, 1.62, 40.69], [2.3, 7.44, 40.69], [0.54, 6.02, 40.44], [3.73, 3.04, 40.44], [0.72, 12.06, 40.44], [3.54, 9.08, 40.44], [5.14, 4.53, 40.27], [2.13, 10.56, 40.27], [5.13, 10.57, 40.08], [2.13, 4.53, 40.08], [0.27, 9.1, 38.42], [4.0, 12.04, 38.42], [3.27, 6.0, 38.42], [0.99, 3.05, 38.42], [0.45, 0.36, 38.42], [3.82, 8.7, 38.42], [3.45, 2.66, 38.42], [0.81, 6.4, 38.42], [5.13, 10.57, 36.77], [2.13, 4.53, 36.77], [5.14, 4.53, 36.65], [2.12, 10.56, 36.66], [3.72, 3.04, 36.39], [0.54, 6.01, 36.39], [3.54, 9.09, 36.39], [0.71, 12.05, 36.39], [4.99, 1.43, 36.15], [5.29, 7.64, 36.14], [2.28, 7.46, 36.15], [1.99, 1.6, 36.14], [0.44, 8.82, 34.22], [3.78, 0.25, 34.18], [3.44, 6.27, 34.23], [0.78, 2.77, 34.19], [0.48, 11.77, 34.37], [3.81, 9.36, 34.37], [3.48, 3.33, 34.37], [0.81, 5.73, 34.37], [5.18, 7.55, 32.7], [5.1, 1.52, 32.7], [2.1, 1.51, 32.7], [2.18, 7.55, 32.7], [0.6, 5.91, 32.42], [3.65, 3.16, 32.41], [0.64, 11.93, 32.41], [3.61, 9.17, 32.42], [5.14, 4.53, 32.21], [2.13, 10.56, 32.21], [5.14, 10.57, 32.14], [2.13, 4.53, 32.14]], "relaxed_positions_A": [[3.71, 5.34, 6.88], [0.71, 3.72, 6.88], [5.99, 12.07, 7.76], [2.98, 3.03, 7.76], [2.28, 0.7, 8.3], [5.29, 2.32, 8.3], [5.25, 5.31, 9.94], [2.25, 3.74, 9.94], [3.0, 6.0, 10.59], [6.0, 3.06, 10.59], [0.68, 0.71, 11.34], [3.69, 2.31, 11.34], [3.7, 5.33, 13.02], [0.69, 3.72, 13.02], [0.02, 0.05, 13.77], [3.03, 2.97, 13.77], [2.3, 0.72, 14.47], [5.3, 2.3, 14.47], [5.3, 5.32, 15.99], [2.3, 3.73, 15.99], [3.03, 5.98, 16.69], [0.02, 3.07, 16.69], [0.69, 0.7, 17.45], [3.7, 2.32, 17.45], [3.7, 5.33, 19.11], [0.69, 3.72, 19.11], [0.02, 0.05, 19.86], [3.03, 2.97, 19.86], [2.3, 0.72, 20.56], [5.3, 2.3, 20.56], [5.3, 5.32, 22.09], [2.3, 3.73, 22.09], [3.03, 5.98, 22.79], [0.02, 3.07, 22.79], [0.69, 0.7, 23.54], [3.7, 2.32, 23.54], [3.68, 5.33, 25.23], [0.67, 3.73, 25.23], [-0.01, 0.04, 25.98], [3.0, 2.98, 25.98], [2.24, 0.73, 26.63], [5.25, 2.29, 26.63], [5.29, 5.33, 28.25], [2.28, 3.73, 28.26], [3.0, 6.02, 28.82], [6.0, 3.03, 28.81], [0.74, 0.72, 29.62], [3.74, 2.3, 29.62], [3.71, 11.38, 6.88], [0.71, 9.75, 6.88], [5.99, 6.03, 7.76], [2.98, 9.07, 7.76], [2.28, 6.74, 8.3], [5.29, 8.35, 8.3], [5.25, 11.35, 9.94], [2.25, 9.78, 9.94], [3.0, 12.04, 10.59], [6.0, 9.1, 10.59], [0.68, 6.75, 11.34], [3.69, 8.34, 11.34], [3.7, 11.37, 13.02], [0.69, 9.76, 13.02], [0.02, 6.09, 13.77], [3.03, 9.0, 13.77], [2.3, 6.75, 14.47], [5.3, 8.34, 14.47], [5.3, 11.36, 15.99], [2.3, 9.77, 15.99], [3.03, 12.02, 16.69], [0.02, 9.11, 16.69], [0.69, 6.74, 17.45], [3.7, 8.35, 17.45], [3.7, 11.37, 19.11], [0.69, 9.76, 19.11], [0.02, 6.09, 19.86], [3.03, 9.0, 19.86], [2.3, 6.75, 20.56], [5.3, 8.34, 20.56], [5.3, 11.36, 22.09], [2.3, 9.77, 22.09], [3.03, 12.02, 22.79], [0.02, 9.11, 22.79], [0.69, 6.74, 23.54], [3.7, 8.35, 23.54], [3.68, 11.37, 25.23], [0.67, 9.76, 25.23], [-0.01, 6.07, 25.98], [3.0, 9.02, 25.98], [2.25, 6.77, 26.63], [5.25, 8.32, 26.63], [5.29, 11.36, 28.26], [2.28, 9.77, 28.25], [3.0, 12.06, 28.81], [6.0, 9.07, 28.82], [0.74, 6.76, 29.62], [3.74, 8.33, 29.62], [0.17, 8.75, 54.49], [4.11, 0.3, 54.49], [3.18, 6.34, 54.49], [1.11, 2.72, 54.49], [0.37, 0.51, 54.53], [3.91, 8.55, 54.53], [3.38, 2.51, 54.53], [0.91, 6.54, 54.53], [5.14, 10.57, 52.84], [2.14, 4.52, 52.84], [5.14, 4.53, 52.73], [2.14, 10.56, 52.73], [3.7, 3.12, 52.59], [0.59, 5.94, 52.59], [3.59, 9.16, 52.59], [0.69, 11.97, 52.59], [4.78, 1.3, 52.39], [5.52, 7.75, 52.39], [2.52, 7.34, 52.39], [1.77, 1.71, 52.39], [0.3, 8.93, 50.5], [3.98, 0.14, 50.51], [3.31, 6.17, 50.5], [0.98, 2.89, 50.51], [0.32, 11.85, 50.53], [3.96, 9.28, 50.53], [3.33, 3.25, 50.53], [0.96, 5.81, 50.53], [5.32, 7.65, 48.75], [4.98, 1.41, 48.74], [1.98, 1.61, 48.74], [2.31, 7.44, 48.75], [0.55, 6.02, 48.49], [3.74, 3.04, 48.49], [0.73, 12.06, 48.49], [3.55, 9.07, 48.49], [5.15, 4.53, 48.32], [2.14, 10.56, 48.32], [5.14, 10.57, 48.13], [2.14, 4.53, 48.13], [0.28, 9.1, 46.48], [4.01, 12.04, 46.47], [3.28, 6.0, 46.47], [1.0, 3.05, 46.47], [0.46, 0.36, 46.47], [3.83, 8.7, 46.47], [3.46, 2.66, 46.47], [0.82, 6.4, 46.47], [5.14, 10.57, 44.82], [2.15, 4.53, 44.82], [5.15, 4.53, 44.63], [2.14, 10.56, 44.62], [3.74, 3.04, 44.46], [0.55, 6.02, 44.46], [3.55, 9.07, 44.46], [0.73, 12.06, 44.46], [4.98, 1.4, 44.21], [5.32, 7.65, 44.2], [2.31, 7.44, 44.2], [1.97, 1.62, 44.21], [0.33, 8.96, 42.43], [3.96, 0.1, 42.43], [3.33, 6.14, 42.43], [0.96, 2.92, 42.43], [0.33, 11.76, 42.43], [3.95, 9.38, 42.43], [3.34, 3.34, 42.43], [0.95, 5.72, 42.43], [5.32, 7.65, 40.66], [4.98, 1.41, 40.66], [1.98, 1.61, 40.66], [2.31, 7.44, 40.66], [0.55, 6.02, 40.41], [3.74, 3.04, 40.41], [0.73, 12.06, 40.41], [3.55, 9.07, 40.41], [5.15, 4.53, 40.24], [2.14, 10.56, 40.24], [5.14, 10.57, 40.05], [2.14, 4.53, 40.05], [0.28, 9.1, 38.39], [4.01, 12.04, 38.39], [3.28, 6.0, 38.39], [1.0, 3.05, 38.39], [0.46, 0.36, 38.39], [3.83, 8.7, 38.39], [3.46, 2.66, 38.39], [0.82, 6.4, 38.39], [5.14, 10.57, 36.74], [2.15, 4.53, 36.74], [5.15, 4.53, 36.61], [2.14, 10.56, 36.61], [3.73, 3.05, 36.38], [0.55, 6.0, 36.38], [3.56, 9.1, 36.38], [0.72, 12.04, 36.38], [5.01, 1.44, 36.07], [5.29, 7.62, 36.07], [2.29, 7.47, 36.07], [2.0, 1.58, 36.07], [0.45, 8.81, 34.24], [3.82, 0.26, 34.23], [3.45, 6.29, 34.24], [0.81, 2.76, 34.23], [0.44, 11.73, 34.35], [3.87, 9.41, 34.35], [3.45, 3.37, 34.35], [0.86, 5.69, 34.35], [5.23, 7.54, 32.66], [5.08, 1.5, 32.66], [2.07, 1.52, 32.66], [2.23, 7.56, 32.66], [0.63, 5.9, 32.42], [3.66, 3.17, 32.41], [0.65, 11.93, 32.41], [3.64, 9.19, 32.42], [5.19, 4.5, 32.1], [2.18, 10.59, 32.1], [5.19, 10.54, 31.98], [2.18, 4.56, 31.98]], "largest_force_eV_per_A": 0.031}, "run_times": ["structure search with the learned potential PET-MAD and D3 (216 atoms): 685 s on 16 vCPUs (Intel Xeon).", "r²SCAN+rVV10 potentials and edges of a bulk crystal in our DFT code, 2 runs (12 to 40 atoms): 9 to 16 s each on 16 vCPUs (AMD EPYC, Intel Xeon).", "HSE06 band edges of a bulk crystal in our DFT code (12 atoms): 22 s on 16 vCPUs (AMD EPYC).", "HSE06 band edges of a bulk crystal in our DFT code (40 atoms): 50 s on 60 vCPUs (AMD EPYC).", "r²SCAN+rVV10 relaxation of a slab in our DFT code, 7 runs (96 to 216 atoms): 137 to 1,611 s each on 16 vCPUs (Intel Xeon).", "r²SCAN+rVV10 single point of a slab in our DFT code, 7 runs (96 to 216 atoms): 71 to 1,064 s each on 16 vCPUs (Intel Xeon)."]}